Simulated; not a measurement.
{"property": "energy of a planar fault", "host": "V", "host_structure": "bcc", "fault": "coherent twin boundary on (1 1 2)", "series": ["The coherent twin boundary on (1 1 2) in bcc crystals", "Planar faults in bcc V"], "definition": "The energy is the excess over the perfect crystal, for each unit of the fault's area. The crystal is mirrored across the boundary. As it relaxed, its two sides moved 0.4 Å sideways from the ideal structure's.", "method": "r²SCAN, with plane waves and PAW, in a periodic cell of 28 atoms with no vacuum, and two boundaries in its 34 Å. The learned potential PET-MAD relaxed 23 shaken starts, of which 15 covered the two sides' translations, and 4 in cells doubled in the plane. r²SCAN relaxed the ideal structure, the potential's lowest and a shake of the best, with the atoms and the cell's third vector free. No atom was added or removed. The plane waves faded out smoothly about a cutoff of 390 eV, with Gaussian smearing of 0.2 eV, and energies are taken to zero width. It was relaxed on 16×10×2 k-points, and its energy is on 31×19×3. The DFT code's search for lower electronic states ran on each final structure, and included magnetic ones. PBEsol, RPBE and LDA repeated it as single points on r²SCAN's structures, at 360, 360 and 360 eV. The structures were scaled by 0.992 for PBEsol, 1.013 for RPBE and 0.981 for LDA, which brings the pure host to that functional's own volume. There is no spin–orbit coupling, and no vibration or temperature. Neighbours are listed out to 3.15 Å, or to 1.22 times the nearest one's distance if that is more.", "known_errors": "Boundaries of this sort haven't been checked against measurements. Cells half as long again moved 14 faults' energies by 1.2 mJ/m² (0.5%) on average, and at most by 9 (2.5%). A search with about three times the starts changed none of 19 boundaries drawn at random. A metal's expansion is an estimate, corrected by the finer mesh's stress and a guessed stiffness, and can differ by 0.05 Å from its relaxed structure's.", "fault_energy_mJ_per_m2": {"r2SCAN": 228, "PBEsol": 254, "RPBE": 223, "LDA": 263}, "agreement": "The methods agree on the sign. They span 40, or 17% of their mean size.", "at_the_fault_r2SCAN": {"energy_for_each_cell_of_the_plane_meV": 154.8, "area_of_that_cell_ang2": 10.9, "on_the_coarser_mesh_mJ_per_m2": 225, "expansion_along_the_normal_ang": 0.02, "nearest_inequivalent_atoms": [{"element": "V", "height_ang": -5.49, "neighbours_ang": "1 V at 2.571, 5 V at 2.582, 2 V at 2.590, 3 V at 2.978, 2 V at 2.984, 1 V at 3.001", "bader_charge_e": 0.0}, {"element": "V", "height_ang": -4.26, "neighbours_ang": "1 V at 2.544, 5 V at 2.585, 2 V at 2.590, 1 V at 2.961, 2 V at 2.970, 2 V at 2.984, 1 V at 2.995", "bader_charge_e": 0.0}, {"element": "V", "height_ang": -3.05, "neighbours_ang": "2 V at 2.567, 3 V at 2.582, 2 V at 2.587, 1 V at 2.623, 1 V at 2.940, 4 V at 2.971, 1 V at 3.001", "bader_charge_e": 0.02}, {"element": "V", "height_ang": -1.86, "neighbours_ang": "1 V at 2.524, 1 V at 2.544, 2 V at 2.567, 2 V at 2.576, 2 V at 2.583, 1 V at 2.961, 2 V at 2.973, 2 V at 3.049", "bader_charge_e": -0.02}, {"element": "V", "height_ang": -0.61, "neighbours_ang": "1 V at 2.526, 2 V at 2.576, 2 V at 2.583, 1 V at 2.623, 4 V at 2.755, 1 V at 2.940, 2 V at 3.049", "bader_charge_e": 0.0}, {"element": "V", "height_ang": 0.61, "neighbours_ang": "1 V at 2.524, 2 V at 2.574, 2 V at 2.583, 1 V at 2.627, 4 V at 2.755, 1 V at 2.938, 2 V at 3.052", "bader_charge_e": -0.01}, {"element": "V", "height_ang": 1.86, "neighbours_ang": "1 V at 2.526, 1 V at 2.547, 2 V at 2.567, 2 V at 2.574, 2 V at 2.583, 1 V at 2.960, 2 V at 2.975, 2 V at 3.052", "bader_charge_e": -0.02}, {"element": "V", "height_ang": 3.05, "neighbours_ang": "2 V at 2.567, 3 V at 2.582, 2 V at 2.586, 1 V at 2.627, 1 V at 2.938, 4 V at 2.973, 1 V at 2.999", "bader_charge_e": 0.02}, {"element": "V", "height_ang": 4.27, "neighbours_ang": "1 V at 2.547, 5 V at 2.585, 2 V at 2.589, 1 V at 2.960, 2 V at 2.971, 2 V at 2.985, 1 V at 2.994", "bader_charge_e": 0.0}]}, "starts_on_the_coarser_mesh_r2SCAN": [{"start": "the ideal structure", "atoms": 28, "energy_mJ_per_m2": 251, "sideways_move_from_the_ideal_ang": 0.0}, {"start": "the ideal structure", "atoms": 28, "energy_mJ_per_m2": 225, "sideways_move_from_the_ideal_ang": 0.44, "ended": "as the one given"}, {"start": "the potential's lowest", "atoms": 28, "energy_mJ_per_m2": 230, "sideways_move_from_the_ideal_ang": 0.43}, {"start": "a shake of the best", "atoms": 28, "energy_mJ_per_m2": 225, "sideways_move_from_the_ideal_ang": 0.44}], "perfect_crystal_r2SCAN": {"space_group": "Im-3m (229)", "unstrained_cell_to_which_the_indices_refer": {"a_ang": 2.983, "b_ang": 2.983, "c_ang": 2.983, "alpha": 90.0, "beta": 90.0, "gamma": 90.0}, "bulk_modulus_at_fixed_shape_and_sites_GPa": 193, "atoms": [{"element": "V", "neighbours_ang": "8 V at 2.583, 6 V at 2.983", "bader_charge_e": 0.0}]}, "structure_r2SCAN": {"space_group": "Pmc2_1 (26)", "cell_ang": [[2.583, 0.0, 0.0], [0.0, 4.219, 0.0], [0.0, 0.0, 34.131]], "atoms_ang": ["V 1.321 0.000 -0.008", "V 0.467 2.109 1.222", "V 2.189 0.000 2.434", "V 1.322 2.109 3.647", "V 0.455 0.000 4.876", "V 2.160 2.109 6.088", "V 1.303 0.000 7.274", "V 0.527 2.109 8.533", "V 1.814 0.000 9.746", "V 0.003 2.109 11.004", "V 0.857 0.000 12.192", "V 1.735 2.109 13.404", "V 0.016 0.000 14.632", "V 0.884 2.109 15.847", "V 1.746 0.000 17.057", "V 0.017 2.109 18.288", "V 0.879 0.000 19.499", "V 1.746 2.109 20.713", "V 0.028 0.000 21.941", "V 0.908 2.109 23.153", "V 1.764 0.000 24.340", "V -0.043 2.109 25.598", "V 1.253 0.000 26.811", "V 0.481 2.109 28.069", "V 2.210 0.000 29.258", "V 1.332 2.109 30.470", "V 0.468 0.000 31.698", "V 2.183 2.109 32.912"]}, "notes_on_the_results": {"doubts": ["For 2 of the structures r²SCAN's search found a state with moments on most atoms of an element, of up to 1.0 μB, and up to 9.9 meV an atom lower. The host isn't a magnet, so that was taken as the functional's error, and the state without spin is given."]}, "run_times": ["r²SCAN relaxation of the perfect crystal, in the DFT code (1 atoms): 14 s on 8 vCPUs (AMD EPYC).", "a search of a boundary's structures on the learned potential PET-MAD (28 atoms): 36 s on 16 vCPUs (AMD EPYC).", "r²SCAN relaxation of a fault, with single points of it and of the perfect crystal, in the DFT code (28 atoms): 4,280 s on 16 vCPUs (AMD EPYC).", "PBEsol search for the perfect crystal's volume, in the DFT code (1 atoms): 6 s on 8 vCPUs (AMD EPYC).", "PBEsol single points on r²SCAN's structures, in the DFT code (28 atoms): 1,032 s on 16 vCPUs (Intel Xeon Platinum 8488C).", "RPBE search for the perfect crystal's volume, in the DFT code (1 atoms): 12 s on 8 vCPUs (Intel Xeon).", "RPBE single points on r²SCAN's structures, in the DFT code (28 atoms): 574 s on 16 vCPUs (Intel Xeon).", "LDA search for the perfect crystal's volume, in the DFT code (1 atoms): 6 s on 8 vCPUs (AMD EPYC).", "LDA single points on r²SCAN's structures, in the DFT code (28 atoms): 373 s on 16 vCPUs (AMD EPYC)."]}